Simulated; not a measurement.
{"material": "P6₃/mcm Hf₅Si₃(0001) on Fm-3m SrF₂(111)", "family": "metals on semiconductors and insulators", "design": {"substrate": "SrF2", "film": "Hf5Si3", "fit": 1}, "method": "One abrupt interface between two stoichiometric slabs in vacuum, at 0 K, with the film strained to the substrate. Indices are on the axes of each space group's standard setting. Each crystal was relaxed beforehand in r²SCAN+rVV10 in VASP. The learned potential PET-MAD ranked its faces and endings, and with D3 chose the arrangement, and but for magnetic metals and some other magnets set the film's thinning and inner displacements and each slab's far face, which DFT holds as they are. r²SCAN+rVV10 in our DFT code (PAW, 480 eV, dipole correction) relaxed up to 6 Å on each side of the interface, and the same atoms of each slab alone, for up to three pairs of endings. The values are those of the pair with the highest work of separation less the cost of its two cuts, which is the potential's less what the bare slabs gain in DFT. Band edges are those of the unstrained bulk crystals in HSE06, plus any spin–orbit shift from r²SCAN in VASP, lined up by the atoms' potentials in each slab's middle, and followed to the interface along any field there.", "check_against_measurements": {"summary": "The barriers were compared with published measurements on 249 pairs, whatever face was measured and with a pair's two barriers related by its measured gap, and were 0.45 eV off for electrons and 0.53 for holes (root mean square), with the largest misses on wide gaps. Their differences between two substrates under one metal beat predicting none, though for electrons only narrowly without the gaps of over 5 eV, but those between two metals on one substrate didn't: they were 0.44 eV off against 0.38, though 70% of those measured at 0.2 eV or more had the right sign. The works were compared with those of 62 pairs, mostly from liquid drops on ceramics or glass and then raised by 28% (the median by which the solid metals' calculated surface energies exceed their liquids' measured surface tensions), and were 0.76 J/m² too high on average, most of all on nitrides, SiC and diamond, and their differences were worse than predicting none (1.04 against 0.54 J/m²). The dipole is unchecked. Where two metals' barriers were calculated to differ by 0.65 eV or more, the measured difference was typically a third of that, so a ranking of metals is the calculation's, and may not hold in real contacts. The 25 electron barriers that were calculated at 0.6 eV or less, with 1.5 eV or more for holes, were 0.5 eV too low on average. About a fifth of the library was added after this comparison: most of its magnets, ordered alloys and semimetals, every crystal of over 24 atoms, and those with Pr, Nd or a noble gas. Eleven electron barriers with those metals, seven of them Cr's, were then 0.77 eV off, or 0.43 without Cr on BN, which was 2.2 eV too low. Three more were stopped unfinished.", "properties": {"electron barrier": {"bar": "missed, with an error in a change of substrate of 0.63 eV, against a bar of 0.40 and 1.31 for predicting no change", "least_change_taken_as_resolved": "0.65 eV"}, "hole barrier": {"bar": "missed, with an error in a change of substrate of 0.80 eV, against a bar of 0.40 and 1.71 for predicting no change", "least_change_taken_as_resolved": "0.8 eV"}}, "failed": {"a barrier's change between two metals on one substrate": "an error of 0.44 eV, against a bar of 0.40 and 0.38 for predicting no change", "work of separation": "an error in a change of 1.04 J/m², against a bar of 0.45 and 0.54 for predicting no change"}}, "known_limit": "Against measurements of liquid metals on crystals with a gap, this method's works of separation did worse than predicting no change. They are those of ideal, clean faces, and can be many times the measured ones, above all on diamond, SiC and nitrides. Our DFT code often warns that a k-mesh, which is shifted off Γ, lacks the crystal's symmetry. For 107 bulk crystals with that warning, the HSE06 gaps were within 0.1 eV of VASP's. Its effect on the slabs is untested.", "warnings": ["Nothing tests how far the two crystals would react in time, or whether this interface could be grown. Other faces, endings or oxygen contents can give very different values."], "substrate": {"formula": "SrF2", "space_group": "Fm-3m", "lattice_lengths_A": [5.774, 5.774, 5.774], "face": "(111)", "cells_in_the_ending": 1, "outer_planes_before_relaxing": "F, Sr at 0.8 Å, F at 1.7 Å", "on_the_relaxed_bare_face": "each element's outermost atom lies at a depth of 0.0 Å for F and 0.8 Å for Sr", "hse06_gap_eV": 9.07, "r2scan_rvv10_gap_without_spin_orbit_coupling_eV": 7.5, "spin_orbit_coupling_included": true, "bare_ionisation_energy_eV": 9.41, "bare_electron_affinity_eV": 0.34}, "film": {"formula": "Hf5Si3", "space_group": "P6_3/mcm", "lattice_lengths_A": [7.846, 7.846, 5.456], "face": "(0001)", "cells_in_the_ending": 1, "outer_planes_before_relaxing": "Hf₃Si₃, Hf₂ at 1.4 Å, Hf₃Si₃ at 2.7 Å", "on_the_relaxed_bare_face": "each element's outermost atom lies at a depth of 0.0 Å for Si and 0.2 Å for Hf", "note": "The lattice lengths are the unstrained crystal's, and the bare levels the strained film's.", "bare_work_function_eV": 4.27}, "fit": "1 cell of Hf₅Si₃(0001) on 4 of SrF₂(111), with [2-1-10] along [10-1], in 57.7 Å² and 112 atoms; the film is strained by +4.1% and +4.1% in the plane and −1.6% along its normal", "values": {"electron_barrier_eV": 2.02, "hole_barrier_eV": 7.05, "work_of_separation_J_per_m2": 0.94, "shortest_distance_across_A": 2.11, "interface_dipole_eV": 1.91}, "standard_errors": {}, "definitions": {"electron_barrier_eV": "The substrate's conduction edge less the Fermi level.", "hole_barrier_eV": "The Fermi level less the substrate's valence edge.", "work_of_separation_J_per_m2": "The energy to part the interface into two relaxed slabs, with the film still strained.", "shortest_distance_across_A": "The shortest distance between an atom of the substrate and one of the film.", "interface_dipole_eV": "How far joining raises the film's levels against the substrate's, from where a common vacuum level puts them."}, "search": ["the learned potential PET-MAD, with D3's dispersion, relaxed 32 placings of 3 pairs of endings, and has a work of separation of 1.14 J/m² for this one", "SrF₂ ends, before relaxing and in one cell of its face, in F, Sr at 0.8 Å, F at 1.7 Å", "Hf₅Si₃ ends, before relaxing and in one cell of its face, in Hf₃Si₃, Hf₂ at 1.4 Å, Hf₃Si₃ at 2.7 Å"], "other_endings": ["in the same DFT with Hf₅Si₃ ending in Hf₂, Hf₃Si₃ at 1.4 Å, Hf₂ at 2.7 Å, which ranks 0.10 J/m² behind: electron barrier 1.17 eV, hole barrier 7.91 eV, dipole +1.75 eV and work of separation 0.85 J/m², with a bare work function of 3.25 eV for Hf₅Si₃ and Hf–F nearest across (its joined cell's furthest atom, of F, moved 0.83 Å)", "in the same DFT with Hf₅Si₃ ending in Hf, Hf₃Si₃ at 1.4 Å, Hf₂ at 2.7 Å (the cut goes through a plane of Hf₂, and leaves it partly filled, with Hf), which ranks 0.27 J/m² behind: electron barrier 2.10 eV, hole barrier 6.97 eV, dipole +0.95 eV and work of separation 0.74 J/m², with a bare work function of 3.39 eV for Hf₅Si₃ and Hf–F nearest across (its joined cell's furthest atom, of F, moved 0.78 Å)"], "bonding": "shortest distance across 2.11 Å (Hf–F, the film's atom first); contacts within 1.17 times their covalent radii and 0.7 Å of both atoms' shortest: Hf–F 5.2 per nm² at 2.11–2.13 Å, Si–Sr 5.2 per nm² at 3.32–3.34 Å", "structure": {"cell_A": [[8.165, 0.0, 0.0], [-4.083, 7.072, 0.0], [0.0, 0.0, 46.08]], "symbols": "F Sr F F Sr F F Sr F F Sr F F Sr F F Sr F F Sr F F Sr F F Sr F F Sr F F Sr F F Sr F F Sr F F Sr F F Sr F F Sr F F Sr F F Sr F F Sr F F Sr F F Sr F F Sr F F Sr F F Sr F Hf Hf Hf Hf Hf Si Si Si Hf Hf Hf Hf Hf Si Si Si Hf Hf Hf Hf Hf Si Si Si Hf Hf Hf Hf Hf Si Si Si Hf Hf Hf Hf Hf Si Si Si", "substrate_atoms": 72, "positions_from_the_learned_potential_A": [[0.0, 0.0, 6.7], [2.04, 1.18, 7.52], [0.0, 2.36, 8.35], [2.04, 1.18, 9.99], [-0.0, 2.36, 10.83], [0.0, 0.0, 11.67], [0.0, 2.36, 13.33], [0.0, 0.0, 14.17], [2.04, 1.18, 15.0], [0.0, 0.0, 16.67], [2.04, 1.18, 17.5], [0.0, 2.36, 18.34], [2.04, 1.18, 20.0], [0.0, 2.36, 20.78], [0.02, 0.04, 21.73], [-0.0, 2.36, 23.67], [4.02, 7.0, 24.19], [2.0, 0.41, 25.35], [-2.04, 3.54, 6.7], [0.0, 4.71, 7.52], [-2.04, 5.89, 8.35], [0.0, 4.72, 9.99], [-2.04, 5.89, 10.83], [-2.04, 3.54, 11.67], [-2.04, 5.89, 13.33], [-2.04, 3.54, 14.17], [-0.0, 4.71, 15.0], [-2.04, 3.54, 16.67], [0.0, 4.71, 17.5], [-2.04, 5.89, 18.34], [0.0, 4.71, 20.0], [-2.04, 5.89, 20.77], [-2.02, 3.5, 21.72], [-1.94, 5.87, 23.29], [6.07, 3.61, 24.16], [0.73, 5.08, 25.36], [4.09, 0.0, 6.7], [6.13, 1.18, 7.52], [4.09, 2.36, 8.35], [6.13, 1.18, 9.99], [4.08, 2.36, 10.83], [4.08, -0.0, 11.67], [4.08, 2.36, 13.33], [4.08, -0.0, 14.17], [6.12, 1.18, 15.0], [4.08, -0.0, 16.67], [6.12, 1.18, 17.5], [4.08, 2.36, 18.34], [6.12, 1.18, 20.0], [4.08, 2.36, 20.77], [4.08, 0.0, 21.62], [4.03, 2.29, 23.29], [0.0, 7.07, 24.06], [5.54, 1.57, 25.34], [2.05, 3.54, 6.7], [4.08, 4.71, 7.52], [2.05, 5.89, 8.35], [4.08, 4.72, 9.99], [2.04, 5.89, 10.83], [2.04, 3.54, 11.67], [2.04, 5.89, 13.33], [2.04, 3.54, 14.17], [4.08, 4.71, 15.0], [2.04, 3.54, 16.67], [4.08, 4.71, 17.5], [2.04, 5.89, 18.34], [4.08, 4.71, 20.0], [2.04, 5.9, 20.77], [2.0, 3.53, 21.74], [2.02, 5.98, 23.28], [2.13, 3.52, 24.19], [4.08, 4.72, 24.7], [0.04, 2.36, 39.38], [4.12, 4.71, 39.38], [-2.03, 7.07, 37.89], [5.17, 1.79, 37.89], [1.08, 5.27, 37.89], [3.25, 7.07, 38.13], [-1.56, 4.29, 38.12], [2.52, 2.77, 38.12], [4.12, 4.71, 36.74], [0.05, 2.35, 36.74], [2.13, 7.07, 35.36], [-1.0, 5.26, 35.36], [3.08, 1.8, 35.36], [-3.13, 7.07, 35.34], [5.72, 2.75, 35.34], [1.63, 4.31, 35.34], [0.04, 2.35, 34.01], [4.13, 4.71, 34.01], [-2.03, 7.07, 32.67], [5.16, 1.79, 32.67], [1.08, 5.27, 32.67], [3.22, 7.06, 32.67], [-1.55, 4.31, 32.67], [2.54, 2.75, 32.67], [4.12, 4.71, 31.29], [0.04, 2.35, 31.29], [2.12, 7.06, 30.06], [-1.0, 5.27, 30.06], [3.09, 1.8, 30.06], [-3.16, 7.07, 29.96], [5.73, 2.76, 29.96], [1.64, 4.29, 29.97], [0.05, 2.36, 28.46], [4.12, 4.71, 28.45], [2.19, 0.02, 27.41], [5.12, 1.65, 27.41], [0.98, 5.4, 27.42], [3.21, 7.04, 27.47], [-1.57, 4.35, 27.46], [2.58, 2.74, 27.46]], "relaxed_positions_A": [[0.0, 0.0, 6.7], [2.04, 1.18, 7.52], [0.0, 2.36, 8.35], [2.04, 1.18, 9.99], [-0.0, 2.36, 10.83], [0.0, 0.0, 11.67], [0.0, 2.36, 13.33], [0.0, 0.0, 14.17], [2.04, 1.18, 15.0], [0.0, 0.0, 16.67], [2.04, 1.18, 17.5], [0.0, 2.36, 18.34], [2.04, 1.18, 20.0], [-0.0, 2.36, 20.85], [0.01, 0.03, 21.72], [-0.01, 2.37, 23.51], [3.91, 7.04, 24.23], [1.92, 0.45, 25.28], [-2.04, 3.54, 6.7], [0.0, 4.71, 7.52], [-2.04, 5.89, 8.35], [0.0, 4.72, 9.99], [-2.04, 5.89, 10.83], [-2.04, 3.54, 11.67], [-2.04, 5.89, 13.33], [-2.04, 3.54, 14.17], [0.0, 4.71, 15.0], [-2.04, 3.54, 16.67], [0.0, 4.71, 17.5], [-2.04, 5.89, 18.34], [0.0, 4.71, 20.0], [-2.04, 5.9, 20.83], [-2.03, 3.51, 21.7], [-1.89, 5.88, 23.26], [6.12, 3.67, 24.2], [0.75, 4.99, 25.3], [4.09, 0.0, 6.7], [6.13, 1.18, 7.52], [4.09, 2.36, 8.35], [6.13, 1.18, 9.99], [4.08, 2.36, 10.83], [4.08, 0.0, 11.67], [4.08, 2.36, 13.33], [4.08, 0.0, 14.17], [6.12, 1.18, 15.0], [4.08, 0.0, 16.67], [6.12, 1.18, 17.5], [4.08, 2.36, 18.34], [6.12, 1.18, 20.0], [4.08, 2.35, 20.82], [4.08, 0.0, 21.59], [4.04, 2.24, 23.28], [0.0, 7.06, 24.15], [5.63, 1.6, 25.28], [2.05, 3.54, 6.7], [4.08, 4.71, 7.52], [2.05, 5.89, 8.35], [4.08, 4.72, 9.99], [2.04, 5.89, 10.83], [2.04, 3.54, 11.67], [2.04, 5.89, 13.33], [2.04, 3.54, 14.17], [4.08, 4.71, 15.0], [2.04, 3.54, 16.67], [4.08, 4.71, 17.5], [2.04, 5.89, 18.34], [4.08, 4.71, 20.0], [2.04, 5.89, 20.82], [2.02, 3.52, 21.71], [1.97, 6.01, 23.25], [2.15, 3.43, 24.21], [4.07, 4.73, 24.45], [0.04, 2.36, 39.4], [4.12, 4.71, 39.4], [-2.03, 7.07, 37.91], [5.16, 1.79, 37.91], [1.08, 5.27, 37.91], [3.25, 7.07, 38.14], [-1.56, 4.29, 38.14], [2.52, 2.77, 38.14], [4.12, 4.71, 36.75], [0.04, 2.35, 36.75], [2.13, 7.07, 35.38], [-1.0, 5.26, 35.38], [3.08, 1.8, 35.38], [-3.13, 7.06, 35.36], [5.72, 2.75, 35.36], [1.63, 4.31, 35.36], [0.04, 2.35, 34.03], [4.13, 4.71, 34.03], [-2.03, 7.07, 32.69], [5.16, 1.79, 32.69], [1.08, 5.27, 32.69], [3.22, 7.06, 32.69], [-1.55, 4.31, 32.69], [2.54, 2.75, 32.69], [4.12, 4.72, 31.29], [0.05, 2.35, 31.29], [2.11, 7.06, 30.07], [-0.99, 5.3, 30.04], [3.09, 1.79, 30.06], [-3.16, 7.06, 29.94], [5.73, 2.77, 29.94], [1.64, 4.29, 29.95], [0.05, 2.37, 28.44], [4.13, 4.7, 28.45], [2.18, 0.04, 27.35], [5.13, 1.6, 27.35], [0.95, 5.38, 27.36], [3.21, 7.02, 27.48], [-1.58, 4.36, 27.44], [2.59, 2.74, 27.44]], "largest_force_eV_per_A": 0.023}, "run_times": ["structure search with the learned potential PET-MAD and D3 (112 atoms): 237 s on 16 vCPUs (AMD EPYC).", "r²SCAN+rVV10 potentials and edges of a bulk crystal in our DFT code (3 atoms): 8 s on 16 vCPUs (Intel Xeon).", "HSE06 band edges of a bulk crystal in our DFT code (3 atoms): 9 s on 16 vCPUs (Intel Xeon).", "r²SCAN+rVV10 relaxation of a slab in our DFT code, 7 runs (40 to 112 atoms): 64 to 955 s each on 16 vCPUs (Intel Xeon).", "r²SCAN+rVV10 single point of a slab in our DFT code, 3 runs (112 atoms): 254 to 665 s each on 60 vCPUs (AMD EPYC, Intel Xeon).", "r²SCAN+rVV10 single point of a slab in our DFT code, 4 runs (40 to 72 atoms): 116 to 219 s each on 16 vCPUs (Intel Xeon)."]}